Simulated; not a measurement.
{"property": "segregation of a dopant, solute or vacancy to a planar fault", "host": "Nb", "host_structure": "bcc", "fault": "coherent twin boundary on (1 1 2)", "guest": "Li on a site of Nb", "series": ["Guests on sites of Nb at the coherent twin boundary on (1 1 2) in bcc Nb"], "definition": "A segregation energy is that of the cell with the guest at a site, less that with it at the reference, 8.8 Å from the fault's middle. A negative one means that the fault binds the guest. The crystal is mirrored across the boundary. As the clean fault relaxed, its two sides moved 0.5 Å sideways from the ideal structure's.", "method": "r²SCAN in our DFT code, with plane waves and PAW, in a fixed periodic cell of 156 sites, in which the faults lie 18 Å apart and the guest 9.3 Å from its images. The learned potential PET-MAD, which knows no charge, relaxed 15 starts, with the guest or its neighbours pushed off each site. r²SCAN relaxed every atom, from each ideal site, keeping each start's symmetry, with each grain's centre held sideways. The plane waves faded out smoothly about a cutoff of 330 eV, with Gaussian smearing of 0.2 eV, and energies are taken to zero width. It was relaxed on 4×4×1 k-points, and its energy is on 7×6×2 (generalised). Our DFT code's search for lower electronic states ran on each final structure, on the coarser mesh, and included magnetic ones. PBEsol and RPBE repeated the main sites as single points on r²SCAN's structures, at 300 and 300 eV. The structures were scaled by 0.991 for PBEsol and 1.008 for RPBE, which brings the pure host to that functional's own volume. There is no spin–orbit coupling, and no vibration or temperature. Neighbours are listed out to 3.49 Å, or to 1.22 times the nearest one's distance if that is more.", "known_errors": "These segregation energies haven't been checked against measurements. Wider or longer cells, or denser k-meshes, moved the energies of ten substitutional solutes in nonmagnetic elemental metals by 0.005 eV (5%) on average, and at most by 0.02. Larger cells weren't tried in compounds. A search with three times the starts and no symmetry changed one of 13 cases drawn at random, none of them an interstitial, by over 0.01 eV. That was Ni in TiN, by 0.06, which can leave its site in several directions. A metal's expansion is an estimate, corrected by the finer mesh's stress and a guessed stiffness, and can differ by 0.05 Å from its relaxed structure's.", "doubts": ["Some of these results are doubtful; see the notes after them."], "segregation_energy_on_the_site_nearest_the_fault's_middle_eV": {"r2SCAN": -0.138, "PBEsol": -0.136, "RPBE": -0.128}, "agreement": "The methods agree on the sign. They span 0.01, or 7% of their mean size.", "sites": [{"height_ang": -0.68, "segregation_energy_eV": {"r2SCAN": -0.138, "PBEsol": -0.136, "RPBE": -0.128}, "r2SCAN": {"without_the_guest": {"neighbours_ang": "1 Nb at 2.805, 2 Nb at 2.842, 2 Nb at 2.861, 1 Nb at 2.908, 4 Nb at 3.060, 1 Nb at 3.242, 2 Nb at 3.380", "bader_charge_e": 0.01}, "neighbours_ang": "1 Nb at 2.803, 2 Nb at 2.836, 2 Nb at 2.869, 1 Nb at 2.875, 2 Nb at 3.027, 2 Nb at 3.057, 1 Nb at 3.214, 2 Nb at 3.385", "move_off_the_site_ang": 0.02, "bader_charge_e": 0.82, "segregation_on_the_coarser_mesh_eV": -0.121}}, {"height_ang": -2.06, "segregation_energy_eV": {"r2SCAN": -0.136, "PBEsol": -0.115, "RPBE": -0.127}, "r2SCAN": {"without_the_guest": {"neighbours_ang": "1 Nb at 2.805, 1 Nb at 2.829, 4 Nb at 2.844, 2 Nb at 2.861, 1 Nb at 3.287, 2 Nb at 3.299, 2 Nb at 3.380", "bader_charge_e": -0.03}, "neighbours_ang": "2 Nb at 2.822, 3 Nb at 2.827, 1 Nb at 2.847, 2 Nb at 2.856, 1 Nb at 3.211, 2 Nb at 3.292, 2 Nb at 3.400", "move_off_the_site_ang": 0.07, "bader_charge_e": 0.82, "segregation_on_the_coarser_mesh_eV": -0.137}}, {"height_ang": -3.38, "segregation_energy_eV": {"r2SCAN": 0.063}, "r2SCAN": {"without_the_guest": {"neighbours_ang": "2 Nb at 2.846, 1 Nb at 2.851, 2 Nb at 2.861, 2 Nb at 2.866, 1 Nb at 2.908, 1 Nb at 3.242, 2 Nb at 3.289, 2 Nb at 3.299, 1 Nb at 3.320", "bader_charge_e": 0.02}, "neighbours_ang": "3 Nb at 2.843, 2 Nb at 2.863, 2 Nb at 2.872, 1 Nb at 2.892, 1 Nb at 3.223, 2 Nb at 3.260, 2 Nb at 3.309, 1 Nb at 3.340", "move_off_the_site_ang": 0.03, "bader_charge_e": 0.82, "segregation_on_the_coarser_mesh_eV": 0.071}}, {"height_ang": -7.44, "segregation_energy_eV": {"r2SCAN": -0.047}, "r2SCAN": {"without_the_guest": {"neighbours_ang": "5 Nb at 2.859, 3 Nb at 2.866, 1 Nb at 3.295, 4 Nb at 3.304, 1 Nb at 3.319", "bader_charge_e": 0.0}, "neighbours_ang": "2 Nb at 2.853, 6 Nb at 2.862, 3 Nb at 3.299, 1 Nb at 3.308, 2 Nb at 3.317", "move_off_the_site_ang": 0.01, "bader_charge_e": 0.82, "segregation_on_the_coarser_mesh_eV": -0.047}}, {"height_ang": -8.78, "role": "the reference", "stands_at_eV": 0.0, "r2SCAN": {"without_the_guest": {"neighbours_ang": "8 Nb at 2.861, 6 Nb at 3.305", "bader_charge_e": 0.0}, "neighbours_ang": "2 Nb at 2.849, 6 Nb at 2.859, 2 Nb at 3.300, 4 Nb at 3.310", "move_off_the_site_ang": 0.0, "bader_charge_e": 0.82}}], "relaxation_volume_at_the_reference_from_the_cell's_pressure_r2SCAN_ang3": -3.1, "clean_fault_r2SCAN": {"energy_mJ_per_m2": 239, "expansion_along_the_normal_ang": 0.03, "volume_for_each_site_ang3": 18.06}, "perfect_crystal_r2SCAN": {"space_group": "Im-3m (229)", "unstrained_cell_to_which_the_indices_refer": {"a_ang": 3.304, "b_ang": 3.304, "c_ang": 3.304, "alpha": 90.0, "beta": 90.0, "gamma": 90.0}, "bulk_modulus_at_fixed_shape_and_sites_GPa": 174}, "structures_r2SCAN": {"about": "The atoms are those nearest the guest, in Å from it, with z along the fault's normal.", "cell_ang": [[0.0, -9.344, 0.0], [8.583, 4.672, 0.0], [0.0, 0.0, 35.13]], "at_a_height_of_-0.68_ang": ["Li 0.000 0.000 0.000", "Nb -0.543 0.000 2.750", "Nb 0.853 -2.333 -1.367", "Nb 0.853 2.333 -1.367", "Nb 2.868 0.000 0.060", "Nb -2.869 0.000 -0.003", "Nb -1.073 0.000 -2.667", "Nb -1.416 2.295 1.375", "Nb -1.416 -2.295 1.375", "Nb 1.467 -2.313 1.357", "Nb 1.467 2.313 1.357", "Nb 1.809 0.000 -2.656", "Nb -2.017 2.358 -1.353", "Nb -2.017 -2.358 -1.353", "Nb 2.335 0.000 2.806", "Nb -3.421 0.000 2.742", "Nb 3.704 -2.329 -1.340", "Nb 3.704 2.329 -1.340", "Nb -0.091 -2.335 -4.009", "Nb -0.091 2.335 -4.009", "Nb 0.010 4.672 0.020", "Nb 0.366 -2.316 4.067", "Nb 0.366 2.316 4.067", "Nb -3.917 0.000 -2.683", "Nb -4.268 2.329 1.383", "Nb -4.268 -2.329 1.383"], "at_the_reference": ["Li 0.000 0.000 0.000", "Nb 0.938 0.000 2.690", "Nb -0.938 0.000 -2.690", "Nb 0.951 -2.338 -1.341", "Nb -0.951 2.338 1.341", "Nb 0.951 2.338 -1.341", "Nb -0.951 -2.338 1.341", "Nb 2.862 0.000 0.000", "Nb -2.862 0.000 0.000", "Nb 1.909 0.000 -2.692", "Nb -1.909 0.000 2.692", "Nb 1.917 -2.339 1.345", "Nb -1.917 2.339 -1.345", "Nb 1.917 2.339 1.345", "Nb -1.917 -2.339 -1.345", "Nb 3.807 0.000 2.686", "Nb -3.807 0.000 -2.686", "Nb 0.002 -2.337 4.039", "Nb -0.002 -2.337 -4.039", "Nb 0.002 2.337 4.039", "Nb -0.002 2.337 -4.039", "Nb -3.812 2.346 1.332", "Nb 3.812 -2.346 -1.332", "Nb -3.812 -2.346 1.332", "Nb 3.812 2.346 -1.332", "Nb 0.000 4.672 0.000"]}, "notes_on_the_results": {"doubts": ["r²SCAN in VASP gave no result, as its run crashed, or ran out of time or memory.", "The two farthest sites differ by 0.047 eV, or 34% of the largest energy near the fault, so the reference is that uncertain."]}, "run_times": ["r²SCAN relaxation of the perfect crystal, in our DFT code (1 atoms): 10 s on 8 vCPUs (AMD EPYC).", "a search of a boundary's structures on the learned potential PET-MAD (26 atoms): 52 s on 16 vCPUs (AMD EPYC).", "r²SCAN relaxation of a fault, with single points of it and of the perfect crystal, in our DFT code (26 atoms): 2,596 s on 16 vCPUs (Intel Xeon).", "a search of a guest's sites and forms on the learned potential PET-MAD (156 atoms): 36 s on 16 vCPUs (Intel Xeon).", "r²SCAN runs of the wide cell without a guest, in our DFT code, 2 runs (156 atoms): 131 to 1,792 s each on 16 vCPUs (AMD EPYC, AMD EPYC 9755).", "r²SCAN relaxation and single point of a guest at one site, in our DFT code, 5 runs (156 atoms): 53 to 80 s each on one H100.", "PBEsol search for the perfect crystal's volume, in our DFT code (1 atoms): 4 s on 8 vCPUs (AMD EPYC).", "PBEsol single points on r²SCAN's structures, in our DFT code, 3 runs (156 atoms): 1,792 to 2,980 s each on 16 vCPUs (Intel Xeon).", "RPBE search for the perfect crystal's volume, in our DFT code (1 atoms): 4 s on 8 vCPUs (AMD EPYC).", "RPBE single points on r²SCAN's structures, in our DFT code, 3 runs (156 atoms): 798 to 1,646 s each on 16 vCPUs (AMD EPYC, Intel Xeon, Intel Xeon 6975P-C)."]}